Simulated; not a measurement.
{"series": "The size of In on a site of Al in crystals with a gap, at the charge 0", "what_changes": "the host", "about": "These values are gathered from the members' own records, and the series may have further members that aren't given here. A pair of members is compared in the methods that have both. The methods disagree on it if two put it in opposite orders, each by more than any stated margin, and it's otherwise too close to tell if one is within that margin. Signs are counted likewise. A percentage is null where the mean size is within the margin. Agreement between methods doesn't show that they're right.", "quantities": [{"quantity": "the relaxation volume, in Å³", "methods_and_checks": ["Plane-wave PAW DFT, from supercells' stresses, with each method on its own lattice. Against measurements, and as a share of their mean size, HSE06 missed the volumes of 12 dopants in Si, Ge, GaAs and diamond by 20% on average, the pressure shifts of 16 levels in Si, Ge, GaAs and InP by 19%, and the traceless dipoles of 6 defects in Si and diamond by 26%, with every clear sign right. Most of those levels' shifts are largely the band's own. No other host was checked, and so no oxide or nitride."], "members": [{"member": "wurtzite AlN", "HSE06": 8.8, "DD-r²SCAN": 8.7, "r²SCAN": 9.0}, {"member": "α-Al2O3", "HSE06": 10.2, "DD-r²SCAN": 9.9, "r²SCAN": 10.3, "HSEsol": 9.8}], "agreement": {"margin": 0.7, "all methods": {"on_each_member's_sign": {"agree": 2, "disagree": 0}, "on_each_pair's_order": {"agree": 1, "disagree": 0}}, "DD-r²SCAN against HSE06": {"on_each_member's_sign": {"agree": 2, "disagree": 0}, "on_each_pair's_order": {"agree": 1, "disagree": 0}, "mean_difference": -0.2, "mean_absolute_difference_as_percent_of_the_mean_size": 2.1, "mean_absolute_difference_in_changes_between_members_as_percent_of_their_mean_size": 14.3}, "r²SCAN against HSE06": {"on_each_member's_sign": {"agree": 2, "disagree": 0}, "on_each_pair's_order": {"agree": 1, "disagree": 0}, "mean_difference": 0.15, "mean_absolute_difference_as_percent_of_the_mean_size": 1.6, "mean_absolute_difference_in_changes_between_members_as_percent_of_their_mean_size": 7.1}}}]}